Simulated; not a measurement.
{"property": "nucleation of a metal on a surface: a small cluster, flat against heaped", "metal": "Re", "atoms": 6, "substrate": "bare α-Al₂O₃(0001)", "series": ["Re clusters on bare α-Al₂O₃(0001), by the number of atoms", "Clusters of 6 atoms on bare α-Al₂O₃(0001), by the metal", "Clusters of 6 Re atoms, by the substrate"], "slab": "The slab was cut from the bulk crystal, with 4 Al–O₃–Al layers, of which the lowest is held. Its back is bare and relaxed. Its cell has 140 atoms.", "method": "Plane-wave PAW DFT, with a dipole correction, a 2×2 k-mesh and 0.03 eV of Gaussian smearing, from which the energies are extrapolated to none. r²SCAN+rVV10 (cutoff 570 eV) chose the structures. PBEsol (510 eV) and rev-vdW-DF2 (510 eV) relaxed those again wherever they give a value, with no wider search. All are on r²SCAN+rVV10's lattice. HSE06+D3(BJ) (510 eV) gives single points on r²SCAN+rVV10's structures. In the DFT code each final energy had a search for lower electronic states with collinear spins, which doesn't try every magnetic order. There is no spin–orbit, zero-point or thermal term, and no vibrations were calculated. The free atom is in each method's lowest state, which needn't be the real atom's.", "search": "The learned potentials PET-MAD-S v1.6.0 and PET-OMat-S v1.0.0 (with D3) and a third one relaxed 490 random, grown and altered starts, and any that split or came within 4.3 Å of its periodic image was dropped. r²SCAN+rVV10 at 450 eV on a 1×1 k-mesh shifted off Γ began to relax 24 of their low structures, and went on with 5, of which 2 had the full settings. A potential also chose some of the relaxations' steps, but every structure here ends on DFT's own forces (at most 0.06 eV/Å, or 0.08 in the other relaxed methods).", "definitions": "A cluster is heaped if an atom sits on top of others, or stands over 1.2 Å above one and clearly further from the slab, so an upright one counts. Any other is called flat, and can be tilted, puckered or even three-dimensional. Either may be a saddle. One under which a bond of the slab has parted counts apart, as reacted. Reactions, alloying and defects weren't searched for. But for their difference, the energies are of the lower of flat and heaped, and a positive binding is a gain.", "known_errors": "This method missed our own marks against measurements. In r²SCAN+rVV10, dimers' binding on metals had a median error of 47% (0.09 eV; always guessing the measured median gives 34%), too strong in 6 of 14, with the right sign in 10 of 11 changes over 0.1 eV. Lone atoms' binding, nearly all on metals, had a median error of 26% (0.53 eV; always guessing the measured median gives 15%), too strong in 21 of 26, with the right sign in 48 of 62 changes over 0.1 eV. Whether the flat cluster of six is the lower gave the observed wetting in 50 of 59 pairs, and wrongly said 'wets' in 9 and 'does not wet' in 0, while guessing that metals alone are wetted gets 50. No nitride, silica or passivated face was among these. A search of twice the effort from another seed, on 25 random pairs of this sort, ended over 0.1 eV lower for 8 of 129 structures and as much higher for 1 (by at most 1.2 eV, or 11% of that one's binding against free atoms). It found 6 forms that the first hadn't, and missed 3. With a denser mesh (and a metal one layer thicker) or a wider sheet, the binding per atom of 12 clusters of four against free atoms moved by at most 0.09 eV (2%). Heaped less flat moved by at most 0.11 eV (10% of its mean size), but for one case whose new search missed the lowest heap, by 2.0 eV.", "note": "Its flat form's atoms differ in height by 1.5 Å, so that form isn't a level layer.", "energies_eV": {"heaped less flat, for the whole cluster (positive if flat is lower)": {"r²SCAN+rVV10": 0.55, "PBEsol": 0.4, "rev-vdW-DF2": 0.61, "HSE06+D3(BJ)": 0.89}, "binding per atom, against lone adatoms": {"r²SCAN+rVV10": 3.43, "PBEsol": 4.42, "rev-vdW-DF2": 4.1, "HSE06+D3(BJ)": 3.07}, "binding of the last atom, against a lone adatom": {"r²SCAN+rVV10": 4.97, "PBEsol": 5.84, "rev-vdW-DF2": 5.57}, "energy per atom over the bulk metal": {"r²SCAN+rVV10": 2.84, "PBEsol": 2.88, "rev-vdW-DF2": 2.68}, "binding per atom, against free atoms": {"r²SCAN+rVV10": 5.12, "PBEsol": 5.91, "rev-vdW-DF2": 5.41, "HSE06+D3(BJ)": 4.64}, "binding against two clusters, of 4 and 2 atoms": {"r²SCAN+rVV10": 5.29, "PBEsol": 5.98, "rev-vdW-DF2": 5.48, "HSE06+D3(BJ)": 5.15}, "binding against two clusters, of 3 and 3 atoms": {"r²SCAN+rVV10": 5.99, "PBEsol": 6.61, "rev-vdW-DF2": 6.39}}, "agreement_on_the_sign": {"heaped less flat, for the whole cluster (positive if flat is lower)": "all 4 methods agree", "binding per atom, against lone adatoms": "all 4 methods agree"}, "structures_in_r²SCAN+rVV10": {"surface_cell_ang": [[12.58, 0.0], [-6.29, 10.89]], "flat": {"shape": "three-dimensional", "raised_atoms": 0, "distances_between_neighbours_ang": [2.22, 2.27, 2.32, 2.37, 2.39, 2.42, 2.45, 2.73, 2.8, 2.97, 3.01], "each_atom's_nearest_in_the_slab_ang": ["O 2.15", "O 2.17, O 2.30, O 2.34", "Al 2.62", "Al 2.59", "O 2.09, O 2.34", "Al 2.63"], "heights_over_the_clean_slab's_highest_atom_but_H_ang": [1.96, 1.51, 3.01, 2.79, 1.51, 2.97], "largest_move_of_a_slab_atom_but_H_ang": 0.59, "bader_charge_e": -0.25, "atoms'_Hirshfeld_moments_muB": [0.1, 0.6, -0.7, -0.7, 0.7, -0.1], "moment_of_the_cell_muB": 0.0, "highest_filled_and_lowest_empty_level_on_the_mesh_from_the_vacuum_eV": [-3.87, -3.43], "binding_within_the_cluster_lifted_off_and_frozen_eV": 20.94, "binding_of_that_frozen_cluster_to_the_slab_eV": 9.8, "distance_to_its_periodic_image_ang": 8.3, "atoms_from_its_middle_ang": ["Re -0.63 0.85 -0.34", "Re 2.05 0.59 -0.78", "Re 1.09 2.00 0.72", "Re 0.78 -0.94 0.50", "Re -1.09 -1.87 -0.78", "Re -2.21 -0.63 0.68"], "nearest_slab_atoms_ang": ["O -1.51 -0.91 -2.58", "O -0.64 1.67 -2.32", "O 1.29 -0.29 -2.61", "O 3.73 0.20 -2.30", "O 0.18 -2.85 -2.48", "O 2.10 2.15 -2.52", "O -2.32 -3.27 -2.34", "Al 1.53 -1.92 -1.78", "Al 0.66 2.88 -1.71", "Al -3.08 -0.27 -1.77", "Al 2.36 0.74 -3.79", "Al -1.19 -2.37 -3.78", "Al -0.29 0.21 -3.40"]}, "heaped": {"shape": "three-dimensional", "raised_atoms": 3, "distances_between_neighbours_ang": [2.39, 2.39, 2.39, 2.43, 2.43, 2.43, 2.44, 2.44, 2.44, 2.5, 2.5, 2.5], "each_atom's_nearest_in_the_slab_ang": ["O 2.17", "O 2.17", "O 2.17", "Al 3.78", "Al 3.77", "Al 3.78"], "heights_over_the_clean_slab's_highest_atom_but_H_ang": [1.86, 1.86, 1.86, 3.9, 3.9, 3.9], "largest_move_of_a_slab_atom_but_H_ang": 0.4, "bader_charge_e": 0.04, "atoms'_Hirshfeld_moments_muB": [-0.1, -0.1, -0.1, 0.8, 0.8, 0.8], "moment_of_the_cell_muB": 2.0, "highest_filled_and_lowest_empty_level_on_the_mesh_from_the_vacuum_eV": [-4.39, -3.54], "binding_within_the_cluster_lifted_off_and_frozen_eV": 23.64, "binding_of_that_frozen_cluster_to_the_slab_eV": 6.55, "distance_to_its_periodic_image_ang": 10.0, "atoms_from_its_middle_ang": ["Re -0.79 1.16 -1.02", "Re 1.40 0.10 -1.02", "Re -0.61 -1.26 -1.02", "Re 0.83 -1.10 1.02", "Re 0.54 1.27 1.02", "Re -1.37 -0.17 1.02"], "nearest_slab_atoms_ang": ["O -0.39 1.55 -3.12", "O 1.54 -0.44 -3.12", "O -1.15 -1.12 -3.12", "Al 0.92 2.61 -2.49", "Al -2.73 -0.51 -2.49", "Al 1.80 -2.11 -2.49", "O 2.43 1.97 -3.03", "O -2.93 1.12 -3.03", "O 0.49 -3.10 -3.03", "Al 0.00 0.00 -4.02", "O -2.01 3.53 -3.00", "O 4.06 -0.02 -3.00", "O -2.05 -3.51 -3.00"]}}, "states_in_HSE06+D3(BJ)": {"flat": {"moment_of_the_cell_muB": 0.0, "highest_filled_and_lowest_empty_level_on_the_mesh_from_the_vacuum_eV": [-3.9, -3.13]}, "heaped": {"moment_of_the_cell_muB": 2.0, "highest_filled_and_lowest_empty_level_on_the_mesh_from_the_vacuum_eV": [-4.54, -3.22]}, "clean slab": {"band_edges_from_the_vacuum_on_a_3x3_mesh_through_Gamma_eV": [-7.36, -1.19]}, "D3's_part_of_heaped_less_flat_which_can_jump_with_coordination_eV": 0.54}, "lone_adatom": {"binding_against_the_free_atom_eV": {"r²SCAN+rVV10": 1.7, "PBEsol": 1.48, "rev-vdW-DF2": 1.31, "HSE06+D3(BJ)": 1.57}, "in_r²SCAN+rVV10": {"each_atom's_nearest_in_the_slab_ang": ["O 2.30, O 2.44, Al 2.59"], "heights_over_the_clean_slab's_highest_atom_but_H_ang": [1.81], "largest_move_of_a_slab_atom_but_H_ang": 0.43, "bader_charge_e": 0.05, "atoms'_Hirshfeld_moments_muB": [4.7], "moment_of_the_cell_muB": 5.0, "highest_filled_and_lowest_empty_level_on_the_mesh_from_the_vacuum_eV": [-4.76, -2.56]}}, "free_atom's_unpaired_electrons": {"r²SCAN+rVV10": 5.0, "PBEsol": 5.0, "rev-vdW-DF2": 5.0, "HSE06+D3(BJ)": 5.0}, "bulk_metal_cohesive_energy_eV": {"r²SCAN+rVV10": 7.96, "PBEsol": 8.79, "rev-vdW-DF2": 8.08}, "clean_slab_in_r²SCAN+rVV10": {"band_edges_from_the_vacuum_on_a_3x3_mesh_through_Gamma_eV": [-6.64, -1.28]}, "other_runs": "Those of the lone adatom, the clean slab and the other references are in this pair's record of two atoms, and each smaller cluster's in its own.", "run_times": ["relaxations with a learned potential, and not DFT, 5 runs (146 atoms): 1 to 33 s each on one shared H100.", "search for a cluster's structures on the learned potential PET-MAD-S v1.6.0 (146 atoms): 1,171 s on 8 vCPUs (AMD EPYC).", "search for a cluster's structures on the learned potential PET-OMat-S v1.0.0 (146 atoms): 1,309 s on 8 vCPUs (AMD EPYC).", "r²SCAN+rVV10 points of a first look at a cluster, in the DFT code, 9 runs (146 atoms): 399 to 1,466 s each on 8 vCPUs (AMD EPYC, AMD EPYC 9755, Intel Xeon).", "r²SCAN+rVV10 points of a first look at a cluster (first steps chosen on PET-MAD-S v1.6.0, corrected to them), in the DFT code, 6 runs (146 atoms): 361 to 992 s each on 8 vCPUs (AMD EPYC, AMD EPYC 9755, Intel Xeon).", "r²SCAN+rVV10 points of a first look at a cluster (first steps chosen on PET-OMat-S v1.0.0, corrected to them), in the DFT code, 9 runs (146 atoms): 307 to 1,252 s each on 8 vCPUs (AMD EPYC, AMD EPYC 9755, Intel Xeon).", "r²SCAN+rVV10 points that relax a cluster (first steps chosen on PET-OMat-S v1.0.0, corrected to them), in the DFT code, 2 runs (146 atoms): 842 to 1,436 s each on 8 vCPUs (AMD EPYC 9755, Intel Xeon).", "r²SCAN+rVV10 points that relax a cluster, in the DFT code, 3 runs (146 atoms): 138 to 1,801 s each on 8 vCPUs (AMD EPYC, Intel Xeon).", "r²SCAN+rVV10 points that relax a cluster, with the search for lower states (first steps chosen on PET-OMat-S v1.0.0, corrected to them), in the DFT code (146 atoms): 1,583 s on 16 vCPUs (Intel Xeon 6975P-C).", "r²SCAN+rVV10 points that relax a cluster, with the search for lower states, in the DFT code (146 atoms): 797 s on 16 vCPUs (Intel Xeon 6975P-C).", "PBEsol points that relax a cluster, with the search for lower states (first steps chosen on PET-OMat-S v1.0.0, corrected to them), in the DFT code (146 atoms): 880 s on 16 vCPUs (Intel Xeon 6975P-C).", "rev-vdW-DF2 points that relax a cluster, with the search for lower states (first steps chosen on PET-OMat-S v1.0.0, corrected to them), in the DFT code (146 atoms): 942 s on 16 vCPUs (Intel Xeon 6975P-C).", "HSE06+D3(BJ) single point of a cluster on its slab, with the search for lower states, in the DFT code (146 atoms): 163 s on one H100.", "r²SCAN+rVV10 single points of a cluster lifted off its slab, with the search for lower states, in the DFT code, 2 runs (6 atoms): 382 to 629 s each on 8 vCPUs (AMD EPYC 9755).", "PBEsol points that relax a cluster, with the search for lower states, in the DFT code (146 atoms): 562 s on 16 vCPUs (Intel Xeon).", "rev-vdW-DF2 points that relax a cluster, with the search for lower states, in the DFT code (146 atoms): 1,342 s on 16 vCPUs (Intel Xeon).", "HSE06+D3(BJ) single point of a cluster on its slab, with the search for lower states, in the DFT code (146 atoms): 3,707 s on 32 vCPUs (AMD EPYC 9755)."]}